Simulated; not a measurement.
{"material": "amorphous Si₆₃Y₃₇ oxide", "family": "silicate, aluminate and oxynitride glasses", "design": {"Al": 0, "Mg": 0, "Sr": 0, "La": 0, "Y": 37, "Sc": 0, "Ta": 0, "Ti": 0, "nitrogen": 0}, "nominal_atomic_percent": {"Si": 22.38, "Y": 13.14, "O": 64.48}, "method": "One small cell of this glass, which a learned potential quenched from the melt. r²SCAN in the DFT code relaxed the atoms without spin, in a cell whose volume the potential had set, and HSE06 was run on the result. A gap lies between a cell's highest filled and lowest empty levels at Γ, so tail and defect states count. The formation energy is from the elements' crystals and O₂ and N₂ molecules, with no correction. The quench is many orders of magnitude faster than any real melt's, and the glass has no hydrogen or pores, so a deposited film may be denser or lighter. This composition may crystallise or unmix when it is really melted.", "check_against_measurements": "None of these values has been checked against measurements.", "atoms_in_the_cell": {"O": 49, "Si": 17, "Y": 10}, "shows_crystalline_order": false, "formation_energy_ev_per_atom": -3.222, "r2scan_gap_ev": 4.851, "hse06_gap_ev": 5.93, "relaxation": {"converged": true, "steps": 7, "energy_change_ev": -0.104, "largest_force_left_ev_per_angstrom": 0.04}, "structure_from_the_learned_potential": {"cubic_cell_side_angstrom": 10.193, "positions_angstrom": {"O": [[1.151, 8.236, 0.125], [9.183, 6.559, 5.299], [8.041, 3.921, 9.739], [3.263, 6.703, 8.301], [2.044, 10.121, 1.31], [2.379, 1.624, 7.674], [3.896, 7.254, 4.52], [8.552, 3.728, 2.134], [2.449, 3.21, 2.502], [6.615, 9.663, 3.673], [3.757, 9.547, 6.353], [0.981, 5.812, 9.625], [3.645, 5.566, 2.247], [9.451, 7.677, 8.612], [1.455, 0.58, 5.598], [0.109, 3.503, 4.109], [9.116, 6.853, 0.87], [2.465, 4.118, 8.38], [8.122, 2.012, 4.028], [1.123, 6.061, 7.035], [5.353, 0.226, 0.98], [6.663, 2.102, 8.218], [10.124, 2.427, 6.812], [6.615, 0.245, 6.278], [3.969, 8.195, 0.915], [3.849, 2.079, 9.627], [6.559, 5.413, 1.472], [4.002, 1.694, 5.585], [0.234, 0.011, 7.912], [8.922, 9.607, 5.197], [6.933, 7.903, 5.539], [6.751, 5.517, 4.544], [1.196, 2.205, 9.921], [6.429, 2.769, 0.828], [8.095, 4.234, 6.432], [1.352, 8.137, 4.959], [6.607, 8.135, 0.954], [5.993, 3.211, 5.624], [8.989, 9.289, 1.781], [8.2, 1.163, 10.178], [7.768, 7.261, 3.072], [2.932, 0.152, 3.671], [1.827, 5.594, 4.061], [1.936, 7.859, 2.6], [5.231, 9.071, 8.849], [9.998, 1.433, 2.368], [3.908, 4.101, 4.459], [5.226, 2.096, 3.216], [5.759, 5.648, 6.946]], "Si": [[7.767, 6.801, 4.626], [7.348, 2.42, 9.627], [2.44, 2.622, 9.017], [7.408, 4.159, 1.076], [0.927, 1.184, 7.054], [2.33, 7.177, 4.092], [8.144, 7.924, 1.612], [0.021, 7.083, 9.869], [7.26, 9.495, 5.122], [2.887, 4.554, 3.223], [2.029, 5.696, 8.352], [6.605, 4.706, 6.01], [3.104, 0.34, 5.245], [9.341, 2.709, 3.149], [4.784, 2.758, 4.598], [2.371, 8.535, 1.185], [5.325, 8.99, 0.261]], "Y": [[7.095, 0.967, 2.229], [0.622, 9.881, 3.534], [0.058, 0.42, 0.096], [0.044, 4.616, 5.852], [4.845, 0.838, 7.784], [4.602, 7.476, 6.865], [5.331, 6.689, 2.64], [7.982, 2.002, 6.259], [3.568, 1.573, 1.693], [10.123, 8.159, 6.661]]}}, "structure_relaxed_by_dft": {"cubic_cell_side_angstrom": 10.193, "positions_angstrom": {"O": [[1.158, 8.208, 0.148], [9.173, 6.57, 5.306], [8.014, 3.934, 9.751], [3.225, 6.737, 8.309], [2.076, 10.123, 1.276], [2.393, 1.663, 7.649], [3.902, 7.238, 4.526], [8.478, 3.575, 2.129], [2.466, 3.204, 2.488], [6.617, 9.701, 3.675], [3.744, 9.553, 6.36], [0.973, 5.783, 9.654], [3.621, 5.572, 2.218], [9.456, 7.681, 8.653], [1.473, 0.606, 5.573], [0.133, 3.546, 4.062], [9.121, 6.845, 0.9], [2.491, 4.136, 8.394], [8.194, 1.95, 4.079], [1.089, 6.052, 7.071], [5.36, 0.209, 0.996], [6.648, 2.11, 8.216], [10.136, 2.434, 6.776], [6.631, 0.24, 6.279], [3.973, 8.174, 0.918], [3.853, 2.075, 9.605], [6.565, 5.391, 1.517], [4.005, 1.694, 5.554], [0.28, 0.025, 7.901], [8.93, 9.564, 5.196], [6.908, 7.911, 5.526], [6.761, 5.531, 4.535], [1.2, 2.227, 9.901], [6.373, 2.772, 0.795], [8.079, 4.248, 6.43], [1.376, 8.122, 4.988], [6.603, 8.104, 0.933], [6.003, 3.213, 5.589], [8.929, 9.317, 1.771], [8.211, 1.198, 10.161], [7.774, 7.302, 3.084], [2.95, 0.122, 3.663], [1.825, 5.597, 4.053], [1.949, 7.876, 2.616], [5.215, 9.067, 8.854], [10.044, 1.412, 2.388], [3.91, 4.128, 4.438], [5.226, 2.113, 3.205], [5.705, 5.614, 6.928]], "Si": [[7.766, 6.818, 4.626], [7.321, 2.435, 9.628], [2.452, 2.635, 9.008], [7.374, 4.132, 1.081], [0.949, 1.204, 7.029], [2.339, 7.171, 4.1], [8.138, 7.922, 1.613], [0.022, 7.061, 9.897], [7.265, 9.496, 5.114], [2.869, 4.557, 3.21], [2.01, 5.698, 8.374], [6.588, 4.713, 5.993], [3.115, 0.336, 5.231], [9.371, 2.679, 3.17], [4.778, 2.777, 4.584], [2.377, 8.533, 1.189], [5.324, 8.977, 0.273]], "Y": [[7.113, 1.001, 2.242], [0.638, 9.851, 3.541], [0.07, 0.464, 0.105], [0.024, 4.628, 5.835], [4.833, 0.855, 7.783], [4.609, 7.469, 6.892], [5.297, 6.666, 2.647], [7.983, 2.011, 6.284], [3.59, 1.586, 1.68], [10.144, 8.153, 6.698]]}}, "run_times": ["a learned potential's quench at 7 K/ps in LAMMPS, 4 melts to a run, 4 runs (397 atoms): 2,724 to 2,764 s each on 4 vCPUs (Intel Xeon).", "a learned potential's quench of 6 small cells in LAMMPS (79 atoms): 197 s on 4 vCPUs (Intel Xeon).", "r²SCAN relaxation, 6 runs (76 to 79 atoms): 26 to 135 s each on 16 vCPUs (AMD EPYC, Intel Xeon).", "r²SCAN single point, 6 runs (76 to 79 atoms): 5 to 14 s each on 16 vCPUs (AMD EPYC, Intel Xeon).", "HSE06 single point, 6 runs (76 to 79 atoms): 13 to 29 s each on 16 vCPUs (AMD EPYC, Intel Xeon)."]}